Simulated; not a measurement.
{"material": "P6₃/mmc PtSn(10-11) on Pmn2₁ Ag₃PSe₄(010)", "family": "metals on semiconductors and insulators", "design": {"substrate": "Ag3PSe4", "film": "PtSn", "fit": 1}, "method": "One abrupt interface between two stoichiometric slabs in vacuum, at 0 K, with the film strained to the substrate. Indices are on the axes of each space group's standard setting. Each crystal was relaxed beforehand in r²SCAN+rVV10 in VASP. The learned potential PET-MAD ranked its faces and endings, and with D3 chose the arrangement, and but for magnetic metals and some other magnets set the film's thinning and inner displacements and each slab's far face, which DFT holds as they are. r²SCAN+rVV10 in our DFT code (PAW, 480 eV, dipole correction) relaxed up to 6 Å on each side of the interface, and the same atoms of each slab alone, for up to three pairs of endings. The values are those of the pair with the highest work of separation less the cost of its two cuts, which is the potential's less what the bare slabs gain in DFT. Band edges are those of the unstrained bulk crystals in HSE06, plus any spin–orbit shift from r²SCAN in VASP, lined up by the atoms' potentials in each slab's middle, and followed to the interface along any field there.", "check_against_measurements": {"summary": "The barriers were compared with published measurements on 249 pairs, whatever face was measured and with a pair's two barriers related by its measured gap, and were 0.45 eV off for electrons and 0.53 for holes (root mean square), with the largest misses on wide gaps. Their differences between two substrates under one metal beat predicting none, though for electrons only narrowly without the gaps of over 5 eV, but those between two metals on one substrate didn't: they were 0.44 eV off against 0.38, though 70% of those measured at 0.2 eV or more had the right sign. The works were compared with those of 62 pairs, mostly from liquid drops on ceramics or glass and then raised by 28% (the median by which the solid metals' calculated surface energies exceed their liquids' measured surface tensions), and were 0.76 J/m² too high on average, most of all on nitrides, SiC and diamond, and their differences were worse than predicting none (1.04 against 0.54 J/m²). The dipole is unchecked. Where two metals' barriers were calculated to differ by 0.65 eV or more, the measured difference was typically a third of that, so a ranking of metals is the calculation's, and may not hold in real contacts. The 25 electron barriers that were calculated at 0.6 eV or less, with 1.5 eV or more for holes, were 0.5 eV too low on average. About a fifth of the library was added after this comparison: most of its magnets, ordered alloys and semimetals, every crystal of over 24 atoms, and those with Pr, Nd or a noble gas. Eleven electron barriers with those metals, seven of them Cr's, were then 0.77 eV off, or 0.43 without Cr on BN, which was 2.2 eV too low. Three more were stopped unfinished.", "properties": {"electron barrier": {"bar": "missed, with an error in a change of substrate of 0.63 eV, against a bar of 0.40 and 1.31 for predicting no change", "least_change_taken_as_resolved": "0.65 eV"}, "hole barrier": {"bar": "missed, with an error in a change of substrate of 0.80 eV, against a bar of 0.40 and 1.71 for predicting no change", "least_change_taken_as_resolved": "0.8 eV"}}, "failed": {"a barrier's change between two metals on one substrate": "an error of 0.44 eV, against a bar of 0.40 and 0.38 for predicting no change", "work of separation": "an error in a change of 1.04 J/m², against a bar of 0.45 and 0.54 for predicting no change"}}, "known_limit": "Against measurements of liquid metals on crystals with a gap, this method's works of separation did worse than predicting no change. They are those of ideal, clean faces, and can be many times the measured ones, above all on diamond, SiC and nitrides.", "warnings": ["Nothing tests how far the two crystals would react in time, or whether this interface could be grown. Other faces, endings or oxygen contents can give very different values."], "caution": "Some of these results are doubtful; see the notes after them.", "substrate": {"formula": "Ag3PSe4", "space_group": "Pmn2_1", "lattice_lengths_A": [7.972, 7.166, 6.817], "face": "(010)", "cells_in_the_ending": 1, "outer_planes_before_relaxing": "Se₂, Ag₂ at 0.3 Å, PSe at 1.1 Å, Ag at 1.4 Å", "on_the_relaxed_bare_face": "each element's outermost atom lies at a depth of 0.0 Å for Se, 1.1 Å for Ag and 1.2 Å for P", "hse06_gap_eV": 1.33, "r2scan_rvv10_gap_without_spin_orbit_coupling_eV": 0.7, "spin_orbit_coupling_included": true, "bare_ionisation_energy_eV": 5.78, "bare_electron_affinity_eV": 4.45}, "film": {"formula": "PtSn", "space_group": "P6_3/mmc", "lattice_lengths_A": [4.128, 4.128, 5.466], "face": "(10-11)", "cells_in_the_ending": 1, "outer_planes_before_relaxing": "Pt, PtSn at 1.4 Å, Sn at 1.7 Å, Pt at 3.0 Å", "on_the_relaxed_bare_face": "each element's outermost atom lies at a depth of 0.0 Å for Pt and 0.7 Å for Sn", "note": "The lattice lengths are the unstrained crystal's, and the bare levels the strained film's.", "bare_work_function_eV": 4.84}, "fit": "4 cells of PtSn(10-11) on 2 of Ag₃PSe₄(010), with [1-210] along [100], in 108.7 Å² and 192 atoms; the film is strained by +4.4% and −3.4% in the plane and +0.2% along its normal", "values": {"electron_barrier_eV": 0.62, "hole_barrier_eV": 0.71, "work_of_separation_J_per_m2": 1.22, "shortest_distance_across_A": 2.46, "interface_dipole_eV": -0.22}, "standard_errors": {}, "definitions": {"electron_barrier_eV": "The substrate's conduction edge less the Fermi level.", "hole_barrier_eV": "The Fermi level less the substrate's valence edge.", "work_of_separation_J_per_m2": "The energy to part the interface into two relaxed slabs, with the film still strained.", "shortest_distance_across_A": "The shortest distance between an atom of the substrate and one of the film.", "interface_dipole_eV": "How far joining raises the film's levels against the substrate's, from where a common vacuum level puts them."}, "search": ["the learned potential PET-MAD, with D3's dispersion, relaxed 32 placings of 2 pairs of endings, and has a work of separation of 1.34 J/m² for this one", "Ag₃PSe₄ ends, before relaxing and in one cell of its face, in Se₂, Ag₂ at 0.3 Å, PSe at 1.1 Å, Ag at 1.4 Å", "PtSn ends, before relaxing and in one cell of its face, in Pt, PtSn at 1.4 Å, Sn at 1.7 Å, Pt at 3.0 Å"], "other_endings": ["in the same DFT with PtSn ending in PtSn, Sn at 0.5 Å, Pt at 1.7 Å, PtSn at 3.1 Å, which ranks 0.39 J/m² behind: electron barrier 0.21 eV, hole barrier 1.12 eV, dipole −0.15 eV and work of separation 0.83 J/m², with a bare work function of 4.51 eV for PtSn and Pt–Ag nearest across (its joined cell's furthest atom, of Ag, moved 1.10 Å; less sure, for charge in r²SCAN's own bands)"], "bonding": "shortest distance across 2.46 Å (Pt–Se, the film's atom first); contacts within 1.17 times their covalent radii and 0.7 Å of both atoms' shortest: Pt–Se 3.7 per nm² at 2.46–2.47 Å, Pt–Ag 11.0 per nm² at 2.74–3.08 Å, Sn–Ag 5.5 per nm² at 2.94–3.13 Å", "structure": {"cell_A": [[0.0, 7.972, 0.0], [-13.635, 0.0, 0.0], [0.0, 0.0, 51.84]], "symbols": "Se Se Ag Ag Se P Ag Se Se Ag P Se Ag Ag Se Se Se Se Ag Ag Se P Ag Se Se Ag P Se Ag Ag Se Se Se Se Ag Ag Se P Ag Se Se Ag P Se Ag Ag Se Se Se Se Ag Ag Se P Ag Se Se Ag P Se Ag Ag Se Se Se Se Ag Ag Se P Ag Se Se Ag P Se Ag Ag Se Se Se Se Ag Ag Se P Ag Se Se Ag P Se Ag Ag Se Se Se Se Ag Ag Se P Ag Se Se Ag P Se Ag Ag Se Se Se Se Ag Ag Se P Ag Se Se Ag P Se Ag Ag Se Se Sn Pt Sn Pt Sn Pt Sn Pt Sn Pt Sn Pt Sn Pt Sn Pt Sn Pt Sn Pt Sn Pt Sn Pt Sn Pt Sn Pt Sn Pt Sn Pt Sn Pt Sn Pt Sn Pt Sn Pt Sn Pt Sn Pt Sn Pt Sn Pt Sn Pt Sn Pt Sn Pt Sn Pt Sn Pt Sn Pt Sn Pt Sn Pt", "substrate_atoms": 128, "positions_from_the_learned_potential_A": [[-2.99, 1.78, 6.6], [-2.99, 6.2, 6.6], [-0.74, 2.12, 7.75], [-0.74, 5.84, 7.73], [-5.91, 7.96, 7.59], [-3.68, 0.0, 7.74], [-3.15, 3.99, 8.1], [-6.02, 3.98, 8.63], [-2.76, 0.0, 9.8], [-0.02, 7.97, 10.07], [-0.2, 3.99, 10.61], [-2.43, 3.98, 10.64], [-3.81, 1.81, 11.37], [-3.81, 6.17, 11.37], [-6.35, 2.17, 11.7], [-6.35, 5.8, 11.7], [-2.94, 1.82, 13.91], [-2.94, 6.16, 13.91], [-0.4, 2.18, 14.23], [-0.4, 5.79, 14.23], [-5.84, 0.0, 14.98], [-3.62, 0.0, 15.02], [-3.41, 3.99, 15.35], [-6.1, 3.99, 15.73], [-2.69, 0.0, 17.04], [-0.0, 0.0, 17.42], [-0.21, 3.99, 17.74], [-2.43, 3.99, 17.79], [-3.81, 1.81, 18.53], [-3.81, 6.17, 18.53], [-6.35, 2.17, 18.86], [-6.35, 5.8, 18.86], [-2.94, 1.82, 21.07], [-2.94, 6.16, 21.07], [-0.4, 2.18, 21.4], [-0.4, 5.79, 21.4], [-5.84, 0.0, 22.15], [-3.62, 0.0, 22.19], [-3.41, 3.99, 22.52], [-6.1, 3.99, 22.89], [-2.69, 0.0, 24.21], [-0.0, 0.0, 24.58], [-0.21, 3.99, 24.91], [-2.43, 3.99, 24.95], [-3.81, 1.81, 25.7], [-3.81, 6.17, 25.7], [-6.35, 2.17, 26.03], [-6.35, 5.8, 26.03], [-2.94, 1.82, 28.24], [-2.94, 6.16, 28.24], [-0.4, 2.18, 28.56], [-0.4, 5.79, 28.56], [-5.86, 0.01, 29.35], [-3.63, 7.97, 29.37], [-3.01, 3.95, 29.75], [-5.82, 4.0, 29.81], [-2.79, 0.21, 31.47], [-0.19, 7.92, 31.83], [-13.42, 3.97, 31.86], [-1.99, 4.3, 32.1], [-2.74, 2.17, 33.44], [-2.35, 6.75, 33.69], [-5.64, 2.21, 32.82], [-5.68, 5.88, 32.8], [-9.81, 1.78, 6.6], [-9.8, 6.2, 6.6], [-7.55, 2.12, 7.75], [-7.55, 5.84, 7.73], [-12.72, 7.96, 7.59], [-10.5, 0.0, 7.74], [-9.96, 3.99, 8.1], [-12.84, 3.98, 8.63], [-9.58, 0.0, 9.8], [-6.84, 7.97, 10.07], [-7.02, 3.99, 10.61], [-9.25, 3.98, 10.64], [-10.62, 1.81, 11.37], [-10.62, 6.17, 11.37], [-13.17, 2.17, 11.7], [-13.17, 5.8, 11.7], [-9.76, 1.82, 13.91], [-9.76, 6.16, 13.91], [-7.22, 2.18, 14.23], [-7.22, 5.79, 14.23], [-12.66, 0.0, 14.98], [-10.44, 0.0, 15.02], [-10.23, 3.99, 15.35], [-12.91, 3.99, 15.73], [-9.51, 0.0, 17.04], [-6.82, 0.0, 17.42], [-7.03, 3.99, 17.74], [-9.25, 3.99, 17.79], [-10.62, 1.81, 18.53], [-10.62, 6.17, 18.53], [-13.17, 2.17, 18.86], [-13.17, 5.8, 18.86], [-9.76, 1.82, 21.07], [-9.76, 6.16, 21.07], [-7.22, 2.18, 21.4], [-7.22, 5.79, 21.4], [-12.66, 0.0, 22.15], [-10.44, 0.0, 22.19], [-10.23, 3.99, 22.52], [-12.91, 3.99, 22.89], [-9.51, 0.0, 24.21], [-6.82, 0.0, 24.58], [-7.03, 3.99, 24.91], [-9.25, 3.99, 24.95], [-10.62, 1.81, 25.7], [-10.62, 6.17, 25.7], [-13.17, 2.17, 26.03], [-13.17, 5.8, 26.03], [-9.76, 1.82, 28.24], [-9.76, 6.16, 28.24], [-7.22, 2.18, 28.56], [-7.22, 5.79, 28.56], [-12.68, 7.97, 29.35], [-10.45, 0.0, 29.37], [-9.84, 4.02, 29.75], [-12.64, 3.97, 29.81], [-9.6, 7.77, 31.46], [-7.0, 0.08, 31.82], [-6.61, 4.02, 31.85], [-8.81, 3.68, 32.1], [-9.16, 1.24, 33.68], [-9.56, 5.81, 33.44], [-12.49, 2.11, 32.81], [-12.45, 5.78, 32.82], [-1.45, 2.99, 45.24], [-3.27, 4.98, 44.86], [-5.02, 2.99, 44.72], [-0.68, 4.99, 43.56], [-3.29, 4.99, 42.26], [-5.23, 3.0, 41.96], [-0.33, 3.0, 41.72], [-2.88, 3.0, 40.49], [-5.43, 3.01, 39.28], [-0.52, 2.99, 39.01], [-2.43, 4.99, 38.7], [-4.99, 5.02, 37.49], [-0.77, 3.07, 36.32], [-2.62, 5.11, 36.03], [-4.47, 3.03, 35.75], [-0.2, 5.13, 34.75], [-8.27, 4.99, 45.24], [-10.09, 6.98, 44.86], [-11.84, 4.99, 44.72], [-7.5, 6.98, 43.56], [-10.11, 6.98, 42.26], [-12.04, 4.99, 41.96], [-7.15, 4.99, 41.72], [-9.69, 4.99, 40.49], [-12.24, 4.98, 39.28], [-7.34, 5.0, 39.01], [-9.25, 6.98, 38.67], [-11.8, 6.98, 37.52], [-7.59, 4.92, 36.33], [-9.48, 6.99, 35.95], [-11.29, 4.95, 35.75], [-7.09, 6.84, 34.57], [-1.45, 6.98, 45.24], [-3.27, 1.0, 44.86], [-5.02, 6.98, 44.72], [-0.68, 1.0, 43.56], [-3.29, 1.0, 42.26], [-5.23, 6.98, 41.96], [-0.33, 6.98, 41.72], [-2.88, 6.98, 40.49], [-5.42, 6.98, 39.29], [-0.52, 6.99, 39.02], [-2.44, 1.01, 38.67], [-4.98, 1.01, 37.52], [-0.69, 7.14, 36.35], [-2.66, 1.0, 35.95], [-4.59, 7.01, 35.67], [-0.27, 1.15, 34.57], [-8.27, 1.0, 45.24], [-10.09, 2.99, 44.86], [-11.84, 1.0, 44.72], [-7.5, 2.99, 43.56], [-10.11, 3.0, 42.26], [-12.04, 1.0, 41.96], [-7.15, 1.0, 41.72], [-9.69, 1.0, 40.49], [-12.24, 1.01, 39.29], [-7.33, 1.0, 39.02], [-9.25, 2.99, 38.7], [-11.81, 2.96, 37.49], [-7.51, 0.84, 36.35], [-9.44, 2.87, 36.03], [-11.4, 0.98, 35.68], [-7.01, 2.86, 34.75]], "relaxed_positions_A": [[-2.99, 1.78, 6.6], [-2.99, 6.2, 6.6], [-0.74, 2.12, 7.75], [-0.74, 5.84, 7.73], [-5.91, 7.96, 7.59], [-3.68, 0.0, 7.74], [-3.15, 3.99, 8.1], [-6.02, 3.98, 8.63], [-2.76, 0.0, 9.8], [-0.02, 7.97, 10.07], [-0.2, 3.99, 10.61], [-2.43, 3.98, 10.64], [-3.81, 1.81, 11.37], [-3.81, 6.17, 11.37], [-6.35, 2.17, 11.7], [-6.35, 5.8, 11.7], [-2.94, 1.82, 13.91], [-2.94, 6.16, 13.91], [-0.4, 2.18, 14.23], [-0.4, 5.79, 14.23], [-5.84, 0.0, 14.98], [-3.62, 0.0, 15.02], [-3.41, 3.99, 15.35], [-6.1, 3.99, 15.73], [-2.69, 0.0, 17.04], [-0.0, 0.0, 17.42], [-0.21, 3.99, 17.74], [-2.43, 3.99, 17.79], [-3.81, 1.81, 18.53], [-3.81, 6.17, 18.53], [-6.35, 2.17, 18.86], [-6.35, 5.8, 18.86], [-2.94, 1.82, 21.07], [-2.94, 6.16, 21.07], [-0.4, 2.18, 21.4], [-0.4, 5.79, 21.4], [-5.84, 0.0, 22.15], [-3.62, 0.0, 22.19], [-3.41, 3.99, 22.52], [-6.1, 3.99, 22.89], [-2.69, 0.0, 24.21], [-0.0, 0.0, 24.58], [-0.21, 3.99, 24.91], [-2.43, 3.99, 24.95], [-3.81, 1.81, 25.7], [-3.81, 6.17, 25.7], [-6.35, 2.17, 26.03], [-6.35, 5.8, 26.03], [-2.94, 1.82, 28.24], [-2.94, 6.16, 28.24], [-0.4, 2.18, 28.56], [-0.4, 5.79, 28.56], [-5.84, 0.0, 29.35], [-3.61, 7.97, 29.41], [-3.1, 3.96, 29.72], [-5.85, 3.99, 29.79], [-2.79, 0.26, 31.5], [-0.18, 7.91, 31.82], [-13.49, 3.98, 31.82], [-2.04, 4.33, 32.07], [-2.63, 2.26, 33.56], [-2.36, 6.87, 33.79], [-5.68, 2.22, 32.81], [-5.72, 5.85, 32.81], [-9.81, 1.78, 6.6], [-9.8, 6.2, 6.6], [-7.55, 2.12, 7.75], [-7.55, 5.84, 7.73], [-12.72, 7.96, 7.59], [-10.5, 0.0, 7.74], [-9.96, 3.99, 8.1], [-12.84, 3.98, 8.63], [-9.58, 0.0, 9.8], [-6.84, 7.97, 10.07], [-7.02, 3.99, 10.61], [-9.25, 3.98, 10.64], [-10.62, 1.81, 11.37], [-10.62, 6.17, 11.37], [-13.17, 2.17, 11.7], [-13.17, 5.8, 11.7], [-9.76, 1.82, 13.91], [-9.76, 6.16, 13.91], [-7.22, 2.18, 14.23], [-7.22, 5.79, 14.23], [-12.66, 0.0, 14.98], [-10.44, 0.0, 15.02], [-10.23, 3.99, 15.35], [-12.91, 3.99, 15.73], [-9.51, 0.0, 17.04], [-6.82, 0.0, 17.42], [-7.03, 3.99, 17.74], [-9.25, 3.99, 17.79], [-10.62, 1.81, 18.53], [-10.62, 6.17, 18.53], [-13.17, 2.17, 18.86], [-13.17, 5.8, 18.86], [-9.76, 1.82, 21.07], [-9.76, 6.16, 21.07], [-7.22, 2.18, 21.4], [-7.22, 5.79, 21.4], [-12.66, 0.0, 22.15], [-10.44, 0.0, 22.19], [-10.23, 3.99, 22.52], [-12.91, 3.99, 22.89], [-9.51, 0.0, 24.21], [-6.82, 0.0, 24.58], [-7.03, 3.99, 24.91], [-9.25, 3.99, 24.95], [-10.62, 1.81, 25.7], [-10.62, 6.17, 25.7], [-13.17, 2.17, 26.03], [-13.17, 5.8, 26.03], [-9.76, 1.82, 28.24], [-9.76, 6.16, 28.24], [-7.22, 2.18, 28.56], [-7.22, 5.79, 28.56], [-12.66, 7.97, 29.35], [-10.42, -0.0, 29.41], [-9.92, 4.02, 29.72], [-12.66, 3.98, 29.79], [-9.61, 7.72, 31.5], [-6.99, 0.07, 31.81], [-6.68, 4.0, 31.82], [-8.86, 3.65, 32.07], [-9.18, 1.12, 33.79], [-9.44, 5.72, 33.56], [-12.54, 2.13, 32.81], [-12.5, 5.76, 32.81], [-1.45, 3.0, 45.29], [-3.27, 4.98, 44.91], [-5.02, 2.99, 44.78], [-0.68, 4.99, 43.62], [-3.3, 4.99, 42.32], [-5.23, 3.0, 42.02], [-0.33, 3.0, 41.77], [-2.88, 3.0, 40.54], [-5.45, 3.01, 39.33], [-0.55, 3.0, 39.05], [-2.45, 5.0, 38.73], [-4.99, 4.99, 37.53], [-0.75, 3.08, 36.36], [-2.6, 5.11, 36.07], [-4.47, 3.02, 35.75], [-0.2, 5.17, 34.78], [-8.27, 4.99, 45.29], [-10.09, 6.98, 44.91], [-11.84, 4.99, 44.78], [-7.5, 6.98, 43.62], [-10.11, 6.98, 42.32], [-12.05, 4.99, 42.02], [-7.15, 4.99, 41.77], [-9.7, 4.99, 40.54], [-12.26, 4.97, 39.33], [-7.37, 4.99, 39.05], [-9.26, 6.98, 38.7], [-11.78, 6.98, 37.58], [-7.57, 4.9, 36.36], [-9.47, 6.98, 35.99], [-11.29, 4.96, 35.75], [-7.03, 6.85, 34.65], [-1.45, 6.98, 45.29], [-3.27, 1.0, 44.91], [-5.02, 6.98, 44.78], [-0.68, 1.0, 43.62], [-3.3, 1.0, 42.32], [-5.23, 6.98, 42.02], [-0.33, 6.98, 41.77], [-2.88, 6.98, 40.54], [-5.43, 6.96, 39.33], [-0.53, 7.0, 39.08], [-2.44, 1.01, 38.7], [-4.97, 1.01, 37.58], [-0.68, 7.14, 36.42], [-2.65, 1.01, 35.99], [-4.57, 7.01, 35.73], [-0.21, 1.13, 34.65], [-8.27, 1.0, 45.29], [-10.09, 2.99, 44.91], [-11.84, 1.0, 44.78], [-7.5, 2.99, 43.62], [-10.11, 3.0, 42.32], [-12.05, 1.0, 42.02], [-7.15, 1.0, 41.77], [-9.7, 1.0, 40.54], [-12.24, 1.02, 39.33], [-7.35, 0.99, 39.08], [-9.27, 2.98, 38.73], [-11.81, 3.0, 37.53], [-7.5, 0.84, 36.42], [-9.42, 2.87, 36.07], [-11.38, 0.97, 35.73], [-7.02, 2.81, 34.78]], "largest_force_eV_per_A": 0.031}, "notes_on_the_results": {"warnings": ["The joined cell has rearranged, moving an atom of Ag in Ag₃PSe₄ by 1.9 Å, and another search could end elsewhere."]}, "run_times": ["structure search with the learned potential PET-MAD and D3 (192 atoms): 528 s on 16 vCPUs (AMD EPYC).", "r²SCAN+rVV10 potentials and edges of a bulk crystal in our DFT code (16 atoms): 12 s on 16 vCPUs (AMD EPYC).", "HSE06 band edges of a bulk crystal in our DFT code (16 atoms): 16 s on 16 vCPUs (AMD EPYC).", "r²SCAN+rVV10 relaxation of a slab in our DFT code, 5 runs (64 to 192 atoms): 54 to 938 s each on 16 vCPUs (AMD EPYC).", "r²SCAN+rVV10 single point of a slab in our DFT code, 2 runs (192 atoms): 385 to 477 s each on 60 vCPUs (AMD EPYC, Intel Xeon).", "r²SCAN+rVV10 single point of a slab in our DFT code, 3 runs (64 to 128 atoms): 120 to 413 s each on 16 vCPUs (AMD EPYC)."]}